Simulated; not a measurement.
{"formula": "Ra5GeBr5", "space_group": "C2/m", "property": "orbital make-up of the electronic states", "method": {"name": "r²SCAN+rVV10, with Löwdin's projections of the states", "program": "our DFT code", "known_error": "In our tests on 61 crystals, our DFT code and VASP agreed within 0.05 eV on a centre and 1 point on a share nine times in ten, but another choice of orbitals often changes a share by 10 to 60% of itself, and typically moves a centre by 0.1 eV, or by 0.3 for an early metal's d and 0.7 for a metal's p."}, "notes": ["Our DFT code projects the states on free atoms' orbitals, made orthogonal by Löwdin's method, and our own script averages over energy, so counts and shares are approximate.", "A shell's centre is the mean energy of the middle 80% of its filled states, over all its element's atoms, and its marks are the means around their 10% and 90% points. Its count includes its share of the bonds, so a formally empty shell has one too.", "Energies are from the Fermi level, and states are counted down to −17 eV. A shell may have gaps between its marks, so its centre is a mean and needn't be a level. Weight in a distant band can pull a mark far out, and the centre too.", "Densities of states are of both spins, and are converged to about 5%, except beside narrow peaks and in dips. Those at the Fermi level are averaged over about 0.1 eV, so beside a steep edge they take in its tail.", "The rest of the states lies in shells that aren't named, such as most elements' outer s, or in no orbital, as between the atoms. Most metals' empty p shells aren't projected on, so their neighbours' counts and shares take in part of that weight.", "The empty d shell of Ra is projected on for the shares, and not for the counts.", "The d shell of Ra is wide enough to take in part of the neighbours' states, so its weight at the Fermi level can be too high.", "These states are calculated without spin–orbit coupling, which would split Br 4p.", "The remaining notes are on the crystal's structure and ground state.", "Nearly all the compounds of Ra from which the hull is built are copies of like elements' compounds, so a missing competing phase is likelier than usual."], "structure": {"cell": {"a": 15.395, "b": 6.832, "c": 9.7, "beta": 108.44}, "sites": [["Ra", "2a", 0, 0, 0], ["Ra", "4i", 0.3433, 0, 0.6783], ["Ra", "4i", 0.3426, 0, 0.1634], ["Ge", "2b", 0, 0.5, 0], ["Br", "2d", 0, 0.5, 0.5], ["Br", "4i", 0.1717, 0, 0.3388], ["Br", "4i", 0.1698, 0, 0.8307]], "relaxed_in": "r²SCAN+rVV10", "starting_structure": "a guess, made by putting other elements into another crystal's structure, with its cell estimated from like compounds, by learned potentials and a fit to DFT's volumes"}, "values": {"filled_shells": {"Ge 4s": {"electrons_per_atom": 1.8, "centre_eV": -7.56, "lower_mark_eV": -8.8, "upper_mark_eV": -7.1}, "Ge 4p": {"electrons_per_atom": 4.4, "centre_eV": -1.4, "lower_mark_eV": -3.1, "upper_mark_eV": -1.0}, "Br 4p": {"electrons_per_atom": 5.8, "centre_eV": -5.88, "lower_mark_eV": -6.3, "upper_mark_eV": -5.5}}, "states_at_the_fermi_level_per_eV_per_atom": 0.35, "mean_states_per_eV_per_atom_in_ranges_from_the_fermi_level": {"−1.5 to 0 eV": 0.37, "−0.3 to 0 eV": 0.27, "0 to 0.3 eV": 0.43, "0 to 1.5 eV": 0.75}, "shares_at_the_fermi_level_percent": {"Ra 6d": 80, "Br 4p": 3, "Ge 4p": 2, "the rest": 15}, "states_at_the_fermi_level_per_eV_per_atom_of_its_element": {"Ra 6d": 0.62, "Ge 4s": 0.019, "Ge 4p": 0.072, "Br 4p": 0.021}}, "ground_state": {"method": "r²SCAN+rVV10", "program": "our DFT code", "energy_above_hull_meV_per_atom": 71, "magnetic_order": "none"}, "notes_on_the_results": {"notes": ["Within 1.5 eV of the Fermi level the density of states, per eV and atom and averaged over about 0.1 eV, is highest (1.51) at −1.40 eV. It stays above half of that from −1.53 to −1.27 eV, which reaches beyond those 1.5 eV. Within 1.5 eV of the Fermi level it is lowest (0.005) at −0.55 eV."]}, "run_times": {"this_property": ["Our DFT code, r²SCAN+rVV10 single point with density of states, 2 runs (11 atoms, 144 k-points, 847-point k-mesh for the density of states): 3.0 to 3.9 min each on 16 vCPUs (Intel Xeon).", "Of these, the runs added for the analysis of the shells (methods run: r²SCAN+rVV10) used 47 vCPU-minutes.", "Of these, the runs added for the analysis of the Fermi level (methods run: r²SCAN+rVV10) used 62 vCPU-minutes.", "A calculation may also rest on runs that weren't added for it."]}}